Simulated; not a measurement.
{"formula": "Fr6ICl5", "space_group": "C2/m", "property": "orbital make-up of the electronic states", "method": {"name": "r²SCAN+rVV10, with Löwdin's projections of the states", "program": "our DFT code", "known_error": "In our tests on 61 crystals, our DFT code and VASP agreed within 0.05 eV on a centre and 1 point on a share nine times in ten, but another choice of orbitals often changes a share by 10 to 60% of itself, and typically moves a centre by 0.1 eV, or by 0.3 for an early metal's d and 0.7 for a metal's p."}, "notes": ["Our DFT code projects the states on free atoms' orbitals, made orthogonal by Löwdin's method, and our own script averages over energy, so counts and shares are approximate.", "A shell's centre is the mean energy of the middle 80% of its filled states, over all its element's atoms, and its marks are the means around their 10% and 90% points. Its count includes its share of the bonds, so a formally empty shell has one too.", "Energies are from the valence-band top, and states are counted down to −17 eV. A shell may have gaps between its marks, so its centre is a mean and needn't be a level. Weight in a distant band can pull a mark far out, and the centre too.", "The shares of the highest filled and the lowest empty state are means over any states that are degenerate with them. Those within 0.3 eV can differ, since a flatter band nearby can outweigh that state.", "These states are calculated without spin–orbit coupling, which would split I 5p.", "The remaining notes are on the crystal's structure and ground state.", "Nearly all the compounds of Fr from which the hull is built are copies of like elements' compounds, so a missing competing phase is likelier than usual.", "The gap of a halide in r²SCAN+rVV10 is typically 25 to 35% too narrow, by our tests.", "With spin–orbit coupling a gap in r²SCAN+rVV10 is usually too narrow, so it needn't be nearer the real one than the gap without."], "caution": "Some of these results are doubtful; see the notes after them.", "structure": {"cell": {"a": 8.811, "b": 15.271, "c": 8.812, "beta": 109.7}, "sites": [["Fr", "4i", 0.2678, 0, 0.7432], ["Fr", "8j", 0.2355, 0.3234, 0.7385], ["I", "2a", 0, 0, 0], ["Cl", "2d", 0, 0.5, 0.5], ["Cl", "4g", 0, 0.3305, 0], ["Cl", "4h", 0, 0.1582, 0.5]], "relaxed_in": "r²SCAN+rVV10", "starting_structure": "a guess, made by putting other elements into another crystal's structure, with its cell estimated from like compounds, by learned potentials and a fit to DFT's volumes"}, "values": {"filled_shells": {"I 5p": {"electrons_per_atom": 5.7, "centre_eV": -0.1, "lower_mark_eV": -0.8, "upper_mark_eV": 0.0}, "Cl 3p": {"electrons_per_atom": 5.8, "centre_eV": -0.86, "lower_mark_eV": -1.3, "upper_mark_eV": -0.6}}, "shares_within_0.3_eV_of_the_valence_band_top_percent": {"I 5p": 85, "Cl 3p": 8, "the rest": 7}, "shares_within_0.3_eV_of_the_conduction_band_bottom_percent": {"Cl 3p": 1, "the rest": 98}, "shares_of_the_highest_filled_state_percent": {"I 5p": 80, "Cl 3p": 13, "the rest": 7}, "shares_of_the_lowest_empty_state_percent": {"the rest": 100}}, "ground_state": {"method": "r²SCAN+rVV10", "program": "our DFT code", "energy_above_hull_meV_per_atom": 60, "magnetic_order": "none"}, "notes_on_the_results": {"notes": ["The rest of the states lies in shells that aren't named, such as most elements' outer s, or in no orbital, as between the atoms. At the conduction-band bottom it is so large that the named shells are a poor description. Most metals' empty p shells aren't projected on, so their neighbours' counts and shares take in part of that weight."]}, "run_times": {"this_property": ["Our DFT code, r²SCAN+rVV10 single point with density of states (12 atoms, 48 k-points, 448-point k-mesh for the density of states): 1.8 min on 16 vCPUs (Intel Xeon)."]}}